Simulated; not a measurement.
{"property": "structure and energy of a dislocation's core", "host": "ZnTe", "host_structure": "zinc-blende", "dislocation": "perfect 60° dislocation", "burgers_vector": "1/2⟨110⟩, 4.32 Å long", "line": "⟨110⟩", "glide_plane": "{111}", "form": "another bonding, which relaxed from the start 'shuffle set, reconstructed'", "series": "The perfect 60° dislocation by host and by form, and the dislocations of ZnTe.", "cell": "A periodic cell of 288 atoms, 8.6 Å long along the line, has two straight dislocations of opposite sign. Each lies 20 Å from the nearest other, and the cell was strained to cancel its mean stress, except along the line. They were begun undissociated, and the cell is too small for widely split partials. The two cores are chemically unlike, and can carry opposite charges, which shifts each one's electrostatic potential.", "method": "Plane-wave PAW DFT, at 0 K, with no vibrations or spin–orbit coupling. Every run has a cutoff of 330 eV (the middle of its fade, and below the program's default for many elements), with the DFT code's larger frozen core for Te, and Gaussian smearing of 0.01 eV. r²SCAN relaxed the structures, at its own lattice. The values in HSE06 and a dielectric-dependent r²SCAN hybrid (12.7% exact exchange, which is 1/ε∞ in r²SCAN) are single points on those. Each supercell's energy follows the DFT code's search for lower electronic states, magnetic ones included. Forces are under 0.005 eV/Å on a 1×1×2 k-mesh that is shifted by a quarter step. The final energies and bands are on Γ-centred meshes, of 1×1×6 in r²SCAN, and 1×1×4 in HSE06 and the dielectric-dependent r²SCAN hybrid.", "search": "Classical potentials, fitted to other crystals of this sort or to this one, relaxed 9527 starts from elasticity, some after heating. DFT relaxed 4 of their low or well-known forms. The learned potential PET-MAD then relaxed 480 random leaps from the lowest, and DFT relaxed 3 of its other forms. Any that then split widely, glided or reacted with its partner is left out, though it may be lower. Only neutral, stoichiometric cells of this period were tried.", "definition": "Energies are for each Å of one dislocation, as the mean of the two. The excess is over the same atoms in the perfect crystal, and depends on this cell. The core's energy is that less the array's anisotropic elastic energy, such that a lone dipole of width d along x has 2 E_core + 2 K ln(d/b). So it depends on the choice of b as the core's radius. The excess volume is the cell's over the crystal's for the same atoms, at the crystal's length along the line. Forms are compared by the core's energy, with r²SCAN's elastic energies in every method.", "known_errors": "This kind of calculation missed its check against measurements. Only 4 of 11 HSE06 level depths were within a factor of 1.5 (median error 61%), and those of partials in CdTe, ZnSe and GaN, which charge each other in these cells, were 680–850% too deep. r²SCAN matched 9 of 11 imaged forms, no better than guessing, missing AlN's edge and GaN's mixed core. Two spacings in CdTe were 1% and 11% too wide. Energies and bond lengths are unchecked. For the lowest forms of 12 partials and Lomer dislocations, a cell with 1.8 times the atoms changed the core's energy by 0.005 eV/Å (2%) on average, and the array's HSE06 gap by 0.05 eV (5%). Split and metallic cores can change several times as much. In 19 random cases, twice as many leaps from another seed found a lower form twice, by up to 0.015 eV/Å (4%), and once missed the first search's, by 0.07 eV/Å (12%). In 58 tests of r²SCAN, PBEsol and RPBE on small cells, these settings gave forces within 0.5% of those at 600 eV with the default cores.", "excess_energy_eV_per_ang": {"r²SCAN": 0.718, "HSE06": 0.702, "dielectric-dependent r²SCAN hybrid": 0.734}, "in_r²SCAN": {"prefactor_K_eV_per_ang": 0.302, "excess_volume_ang3_per_ang": 3.1, "crystal": {"lattice_ang": {"a": 6.115}, "stiffness_GPa": {"C11": 72, "C12": 39, "C44": 34}}}, "forms": {"energy_over_r²SCAN's_lowest_form_eV_per_ang": {"Te core: a bonding that the learned potential proposed; Zn core: a bonding that the learned potential proposed, split or spread over 8 Å": {"r²SCAN": 0.0, "HSE06": 0.0, "dielectric-dependent r²SCAN hybrid": 0.0}, "another bonding, which relaxed from the start 'shuffle set, reconstructed'": {"r²SCAN": 0.008, "HSE06": 0.009, "dielectric-dependent r²SCAN hybrid": 0.009}}, "caution": "Some of these results are doubtful; see the notes after them.", "starts_that_gave_no_form_of_their_own": {"shuffle set, with a fivefold column": "The two dislocations glided towards each other."}, "notes_on_the_results": {"caution": ["The forms' two cores ended from 21 to 24 Å apart along x. The elastic term makes up for that only roughly: one 60° core of Si differed by 0.06 eV/Å (18%) between 17 and 21 Å."]}}, "Kohn_Sham_levels": {"about": "In eV above the perfect crystal's valence edge, as the potential at the atoms farthest from the cores places it, and at the mesh's k-points. They include the shifts from the array's strain. Where has_gap is false, bands overlap or are partly filled. bands has up to four filled and four empty ones that reach into the gap (in a magnetic cell each is one spin's), each as its lowest and highest level, its filling, and at its end nearest mid-gap its shares within 2.3 bonds of the Te core and the Zn core (where an even spread gives 0.11).", "r²SCAN": {"crystal's_gap": 1.8, "highest_filled_level": 0.49, "lowest_empty_level": 1.41, "has_gap": true}, "HSE06": {"crystal's_gap": 2.24, "highest_filled_level": 0.51, "lowest_empty_level": 1.84, "has_gap": true, "bands": [[-0.07, 0.1, 1.0, 0.84, 0.0], [-0.07, 0.2, 1.0, 0.67, 0.0], [0.16, 0.25, 1.0, 0.42, 0.03], [0.24, 0.51, 1.0, 0.65, 0.01], [1.84, 2.48, 0.0, 0.03, 0.55], [2.09, 2.48, 0.0, 0.0, 0.69], [2.12, 2.62, 0.0, 0.04, 0.32]]}, "dielectric-dependent r²SCAN hybrid": {"crystal's_gap": 2.5, "highest_filled_level": 0.52, "lowest_empty_level": 2.07, "has_gap": true}}, "structure_in_r²SCAN": {"about": "z is along the line, and y normal to {111}. The atoms nearest to a core are given as element, x, y and z in Å from its middle, and Löwdin charge in e (less the cell's mean). Atoms count as bonded within 1.2 times the crystal's bond, and like ones that share no unlike neighbour within 1.22 times their covalent radii's sum and 1.4 bonds (1.5 if both lack a neighbour). A core is named after the element of most of its oddly bonded atoms.", "cell_ang": [[20.23, -21.23, -0.95], [24.9, 21.23, 0.84], [0.0, 0.0, 8.65]], "Te core": {"period_ang": 4.32, "in_8.65_ang_of_line": {"rings_of_3_4_5_or_7_atoms": {"4": 2}, "atoms_without_their_four_usual_neighbours": {"Te bonded to 3 Zn": 2}}, "shortest_and_longest_bonds_ang": {"Zn–Te": [2.57, 2.92]}, "least_and_greatest_bond_angle_deg": [77, 145], "least_and_greatest_Voronoi_volume_percent_over_the_crystal's": [-8.6, 22.3], "electron's_potential_energy_around_it_over_the_far_atoms'_eV": 0.23, "atoms": ["Zn 1.38 -0.01 7.15 1.03", "Zn 1.38 -0.01 2.83 1.03", "Te -0.75 1.70 6.13 -1.03", "Te -0.75 1.70 1.81 -1.04", "Te 2.14 -1.42 0.73 -0.99", "Te 2.14 -1.42 5.06 -0.99", "Te -2.42 -1.59 6.77 -1.04", "Te -2.42 -1.59 2.45 -1.04", "Zn -1.94 2.67 3.93 1.05", "Zn -1.94 2.67 8.26 1.05", "Te 2.56 2.24 3.59 -1.10", "Te 2.56 2.24 7.91 -1.10", "Zn 1.36 3.14 5.77 1.05", "Zn 1.37 3.14 1.44 1.05", "Zn -3.78 -0.93 4.58 1.03", "Zn -3.78 -0.93 0.25 1.03", "Zn 1.71 -4.13 0.76 1.03", "Zn 1.71 -4.13 5.09 1.03", "Te -4.37 1.77 4.19 -1.06", "Te -4.37 1.77 8.52 -1.06", "Zn -2.25 -4.16 6.96 1.03", "Zn -2.25 -4.16 2.64 1.03", "Zn 4.81 -0.72 0.94 1.03", "Zn 4.81 -0.72 5.26 1.03"]}, "Zn core": {"period_ang": 4.32, "in_8.65_ang_of_line": {"rings_of_3_4_5_or_7_atoms": {}, "atoms_without_their_four_usual_neighbours": {"Te bonded to 3 Zn": 2, "Zn bonded to 3 Te": 4}}, "shortest_and_longest_bonds_ang": {"Zn–Te": [2.49, 2.82]}, "least_and_greatest_bond_angle_deg": [90, 139], "least_and_greatest_Voronoi_volume_percent_over_the_crystal's": [-7.6, 34.0], "electron's_potential_energy_around_it_over_the_far_atoms'_eV": -0.23, "atoms": ["Te -1.64 0.25 1.06 -1.06", "Te -1.64 0.25 5.38 -1.06", "Zn 0.45 -2.75 2.65 1.02", "Zn 0.45 -2.75 6.97 1.02", "Zn -2.76 1.23 7.55 1.03", "Zn -2.76 1.23 3.23 1.03", "Zn 2.66 1.67 6.20 1.01", "Zn 2.66 1.67 1.87 1.01", "Zn -2.85 -2.04 5.20 1.05", "Zn -2.85 -2.04 0.88 1.05", "Te 1.78 -3.09 4.81 -1.04", "Te 1.78 -3.09 0.48 -1.04", "Te 3.57 0.51 4.07 -1.04", "Te 3.57 0.51 8.39 -1.04", "Te -1.96 -3.27 3.01 -1.05", "Te -1.96 -3.27 7.33 -1.05", "Te 1.79 4.07 1.58 -1.02", "Te 1.79 4.07 5.90 -1.02", "Te -2.23 3.95 7.76 -1.04", "Te -2.23 3.95 3.43 -1.04", "Zn 4.18 -2.11 0.18 1.05", "Zn 4.18 -2.11 4.50 1.05", "Zn 0.30 4.87 3.65 1.03", "Zn 0.30 4.87 7.97 1.03"]}}, "run_times": ["r²SCAN relaxations of a clean dipole's atoms and cell, in the DFT code, 5 runs (288 atoms): 37 to 70 s each on one H200.", "r²SCAN single point of a clean dipole, with a search for lower electronic states, in the DFT code (288 atoms): 32 s on one H200.", "HSE06 single point of a clean dipole, with a search for lower electronic states, in the DFT code (288 atoms): 51 s on one H200.", "dielectric-dependent r²SCAN hybrid single point of a clean dipole, with a search for lower electronic states, in the DFT code (288 atoms): 79 s on one H200.", "r²SCAN relaxations of a clean dipole's atoms and cell, in the DFT code (288 atoms): 55 s on one H100.", "a search for other forms of the cores, with the learned potential PET-MAD, 3 runs (288 atoms): 348 to 590 s each on 16 vCPUs (AMD EPYC, Intel Xeon).", "r²SCAN single point of the perfect supercell, with a search for lower electronic states, in the DFT code (288 atoms): 27 s on one H200.", "HSE06 single point of the perfect supercell, with a search for lower electronic states, in the DFT code (288 atoms): 41 s on one H200.", "dielectric-dependent r²SCAN hybrid single point of the perfect supercell, with a search for lower electronic states, in the DFT code (288 atoms): 61 s on one H200."]}